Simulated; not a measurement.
{"material": "P2₁/m Pt₆Si₅(001) on I4₁/amd LuVO₄(100)", "family": "metals on semiconductors and insulators", "design": {"substrate": "LuVO4", "film": "Pt6Si5", "fit": 1}, "method": "One abrupt interface between two stoichiometric slabs in vacuum, at 0 K, with the film strained to the substrate. Indices are on the axes of each space group's standard setting. Each crystal was relaxed beforehand in r²SCAN+rVV10 in VASP. The learned potential PET-MAD ranked its faces and endings, and with D3 chose the arrangement, and but for magnetic metals and some other magnets set the film's thinning and inner displacements and each slab's far face, which DFT holds as they are. r²SCAN+rVV10 in our DFT code (PAW, 480 eV, dipole correction) relaxed up to 6 Å on each side of the interface, and the same atoms of each slab alone, for up to three pairs of endings. The values are those of the pair with the highest work of separation less the cost of its two cuts, which is the potential's less what the bare slabs gain in DFT. Band edges are those of the unstrained bulk crystals in HSE06, plus any spin–orbit shift from r²SCAN in VASP, lined up by the atoms' potentials in each slab's middle, and followed to the interface along any field there.", "check_against_measurements": {"summary": "The barriers were compared with published measurements on 249 pairs, whatever face was measured and with a pair's two barriers related by its measured gap, and were 0.45 eV off for electrons and 0.53 for holes (root mean square), with the largest misses on wide gaps. Their differences between two substrates under one metal beat predicting none, though for electrons only narrowly without the gaps of over 5 eV, but those between two metals on one substrate didn't: they were 0.44 eV off against 0.38, though 70% of those measured at 0.2 eV or more had the right sign. The works were compared with those of 62 pairs, mostly from liquid drops on ceramics or glass and then raised by 28% (the median by which the solid metals' calculated surface energies exceed their liquids' measured surface tensions), and were 0.76 J/m² too high on average, most of all on nitrides, SiC and diamond, and their differences were worse than predicting none (1.04 against 0.54 J/m²). The dipole is unchecked. Where two metals' barriers were calculated to differ by 0.65 eV or more, the measured difference was typically a third of that, so a ranking of metals is the calculation's, and may not hold in real contacts. The 25 electron barriers that were calculated at 0.6 eV or less, with 1.5 eV or more for holes, were 0.5 eV too low on average. About a fifth of the library was added after this comparison: most of its magnets, ordered alloys and semimetals, every crystal of over 24 atoms, and those with Pr, Nd or a noble gas. Eleven electron barriers with those metals, seven of them Cr's, were then 0.77 eV off, or 0.43 without Cr on BN, which was 2.2 eV too low. Three more were stopped unfinished.", "properties": {"electron barrier": {"bar": "missed, with an error in a change of substrate of 0.63 eV, against a bar of 0.40 and 1.31 for predicting no change", "least_change_taken_as_resolved": "0.65 eV"}, "hole barrier": {"bar": "missed, with an error in a change of substrate of 0.80 eV, against a bar of 0.40 and 1.71 for predicting no change", "least_change_taken_as_resolved": "0.8 eV"}}, "failed": {"a barrier's change between two metals on one substrate": "an error of 0.44 eV, against a bar of 0.40 and 0.38 for predicting no change", "work of separation": "an error in a change of 1.04 J/m², against a bar of 0.45 and 0.54 for predicting no change"}}, "known_limit": "Against measurements of liquid metals on crystals with a gap, this method's works of separation did worse than predicting no change. They are those of ideal, clean faces, and can be many times the measured ones, above all on diamond, SiC and nitrides. Where our DFT code holds a lanthanide's 4f shell in the core, it uses pslibrary's PAW files with an added f projector. That projector was set by agreement with VASP, so a repeat in VASP isn't wholly independent.", "warnings": ["The 4f electrons of Lu are held in the core, as for a trivalent atom, by pslibrary's PAW files with an added f projector that was set by agreement with VASP.", "Nothing tests how far the two crystals would react in time, or whether this interface could be grown. Other faces, endings or oxygen contents can give very different values."], "caution": "Some of these results are doubtful; see the notes after them.", "substrate": {"formula": "LuVO4", "space_group": "I4_1/amd", "lattice_lengths_A": [6.945, 6.945, 6.195], "face": "(100)", "cells_in_the_ending": 1, "outer_planes_before_relaxing": "O₂, Lu₂V₂O₄ at 1.3 Å, O₂ at 2.6 Å", "on_the_relaxed_bare_face": "each element's outermost atom lies at a depth of 0.0 Å for O, 1.2 Å for V and 1.3 Å for Lu", "hse06_gap_eV": 4.42, "r2scan_rvv10_gap_without_spin_orbit_coupling_eV": 3.26, "spin_orbit_coupling_included": true, "bare_ionisation_energy_eV": 8.71, "bare_electron_affinity_eV": 4.29}, "film": {"formula": "Pt6Si5", "space_group": "P2_1/m", "lattice_lengths_A": [6.174, 3.518, 15.455], "face": "(001)", "cells_in_the_ending": 1, "outer_planes_before_relaxing": "Si, PtSi at 0.8 Å, Pt₂ at 2.5 Å", "on_the_relaxed_bare_face": "each element's outermost atom lies at a depth of 0.0 Å for Si and 0.6 Å for Pt", "note": "The lattice lengths are the unstrained crystal's, and the bare levels the strained film's.", "bare_work_function_eV": 5.01}, "fit": "2 cells of Pt₆Si₅(001) on 1 of LuVO₄(100), with [100] along [001], in 43.0 Å² and 116 atoms; the film is strained by +0.3% and −1.3% in the plane and +0.6% along its normal", "values": {"electron_barrier_eV": 0.4, "hole_barrier_eV": 4.02, "work_of_separation_J_per_m2": 1.08, "shortest_distance_across_A": 1.67, "interface_dipole_eV": 0.31}, "standard_errors": {"electron_barrier_eV": 0.2, "hole_barrier_eV": 0.2, "interface_dipole_eV": 0.2}, "definitions": {"electron_barrier_eV": "The substrate's conduction edge less the Fermi level.", "hole_barrier_eV": "The Fermi level less the substrate's valence edge.", "work_of_separation_J_per_m2": "The energy to part the interface into two relaxed slabs, with the film still strained.", "shortest_distance_across_A": "The shortest distance between an atom of the substrate and one of the film.", "interface_dipole_eV": "How far joining raises the film's levels against the substrate's, from where a common vacuum level puts them.", "standard_errors": "Rough allowances for tied endings, a field in a slab, charge in r²SCAN's bands or a semimetal's gap on the k-mesh. They aren't statistical, and leave out the method's own error."}, "search": ["the learned potential PET-MAD, with D3's dispersion, relaxed 30 placings of 3 pairs of endings, and has a work of separation of 1.21 J/m² for this one", "LuVO₄ ends, before relaxing and in one cell of its face, in O₂, Lu₂V₂O₄ at 1.3 Å, O₂ at 2.6 Å", "Pt₆Si₅ ends, before relaxing and in one cell of its face, in Si, PtSi at 0.8 Å, Pt₂ at 2.5 Å"], "other_endings": ["in the same DFT with Pt₆Si₅ ending in Pt, PtSi at 0.4 Å, Si at 1.7 Å, PtSi at 2.6 Å, which ranks 0.11 J/m² behind: electron barrier 0.47 eV, hole barrier 3.95 eV, dipole +0.41 eV and work of separation 0.87 J/m², with a bare work function of 5.17 eV for Pt₆Si₅ and Si–O nearest across (its joined cell's furthest atom, of Si, moved 0.48 Å; less sure, for charge in r²SCAN's own bands)", "in the same DFT with Pt₆Si₅ ending in PtSi, Pt at 0.4 Å, Pt at 2.0 Å, PtSi at 2.3 Å, which ranks 0.14 J/m² behind: electron barrier 0.41 eV, hole barrier 4.02 eV, dipole +0.53 eV and work of separation 0.98 J/m², with a bare work function of 5.22 eV for Pt₆Si₅ and Si–O nearest across (its joined cell's furthest atom, of Pt, moved 0.27 Å; less sure, for charge in r²SCAN's own bands)"], "bonding": "shortest distance across 1.67 Å (Si–O, the film's atom first); contacts within 1.17 times their covalent radii and 0.7 Å of both atoms' shortest: Si–O 4.6 per nm² at 1.67–1.72 Å", "structure": {"cell_A": [[6.195, 0.0, 0.0], [0.0, 6.945, 0.0], [0.0, 0.0, 50.4]], "symbols": "O O Lu Lu V V O O O O O O O O Lu Lu V V O O O O O O O O Lu Lu V V O O O O O O O O Lu Lu V V O O O O O O O O Lu Lu V V O O O O O O O O Lu Lu V V O O O O O O Pt Si Pt Pt Si Pt Si Pt Si Pt Pt Si Si Pt Pt Si Si Pt Pt Si Pt Si Pt Si Pt Pt Si Pt Si Pt Si Pt Pt Si Si Pt Pt Si Si Pt Pt Si Pt Si", "substrate_atoms": 72, "positions_from_the_learned_potential_A": [[5.01, 3.47, 7.41], [5.84, 0.0, 7.4], [1.53, 6.94, 8.74], [3.13, 3.47, 8.74], [6.17, 3.47, 8.58], [4.67, 6.94, 8.58], [1.12, 2.18, 8.53], [3.53, 1.29, 8.54], [1.13, 4.76, 8.53], [3.53, 5.65, 8.53], [5.71, 6.94, 9.97], [5.14, 3.47, 9.97], [2.0, 6.94, 10.86], [2.66, 3.47, 10.86], [4.67, 3.47, 12.14], [6.18, 0.0, 12.14], [3.09, 6.94, 12.17], [1.56, 3.47, 12.17], [4.17, 5.64, 12.18], [0.47, 4.78, 12.17], [4.18, 1.3, 12.17], [0.48, 2.17, 12.17], [2.64, 3.47, 13.48], [2.0, 0.0, 13.48], [5.1, 3.47, 14.33], [5.74, 6.95, 14.33], [1.55, 0.0, 15.64], [3.1, 3.47, 15.64], [0.0, 3.47, 15.64], [4.65, 0.0, 15.64], [1.1, 2.16, 15.64], [3.55, 1.31, 15.64], [1.1, 4.78, 15.64], [3.55, 5.64, 15.64], [5.74, 0.0, 16.95], [5.1, 3.47, 16.95], [2.0, 0.0, 17.81], [2.64, 3.47, 17.81], [4.65, 3.47, 19.12], [0.0, 0.0, 19.12], [3.1, 0.0, 19.12], [1.55, 3.47, 19.12], [4.19, 5.64, 19.12], [0.45, 4.78, 19.12], [4.19, 1.31, 19.12], [0.45, 2.16, 19.12], [2.64, 3.47, 20.43], [2.0, 0.0, 20.43], [5.1, 3.47, 21.28], [5.74, 6.95, 21.28], [1.57, 0.0, 22.58], [3.1, 3.48, 22.54], [0.0, 3.48, 22.58], [4.67, 0.0, 22.6], [1.08, 2.17, 22.61], [3.57, 1.3, 22.63], [1.09, 4.78, 22.6], [3.57, 5.65, 22.62], [5.75, 6.95, 23.93], [5.11, 3.48, 23.91], [2.0, 6.94, 24.86], [2.65, 3.48, 24.76], [4.64, 3.48, 26.01], [6.14, 0.01, 26.06], [3.1, 0.01, 26.15], [1.51, 3.48, 26.01], [4.18, 5.65, 26.13], [0.42, 4.78, 26.11], [4.18, 1.32, 26.11], [0.42, 2.18, 26.1], [2.71, 3.48, 27.34], [1.91, 0.02, 27.49], [3.0, 3.51, 42.98], [4.56, 1.78, 43.0], [0.68, 1.77, 42.57], [5.15, 3.51, 41.02], [1.29, 3.51, 40.97], [2.86, 1.78, 40.67], [4.79, 1.77, 39.3], [0.15, 3.51, 38.49], [2.03, 1.77, 38.48], [4.61, 1.78, 36.9], [2.27, 3.52, 36.82], [6.09, 3.51, 35.99], [2.98, 1.76, 35.13], [5.3, 1.78, 34.15], [1.54, 3.5, 34.16], [4.01, 3.51, 33.04], [0.72, 1.77, 32.24], [4.6, 1.5, 31.37], [2.29, 3.5, 31.53], [4.58, 3.5, 29.98], [0.53, 2.09, 29.72], [2.33, 3.5, 29.0], [3.0, 0.04, 42.98], [4.56, 5.25, 43.0], [0.68, 5.25, 42.57], [5.15, 0.04, 41.02], [1.29, 0.04, 40.97], [2.86, 5.25, 40.67], [4.79, 5.25, 39.3], [0.15, 0.04, 38.49], [2.03, 5.25, 38.48], [4.61, 5.25, 36.9], [2.27, 0.05, 36.82], [6.09, 0.04, 35.99], [2.98, 5.23, 35.13], [5.3, 5.23, 34.15], [1.55, 0.02, 34.12], [3.83, 0.03, 33.15], [0.72, 5.23, 32.24], [4.6, 5.5, 31.38], [2.12, 0.03, 31.37], [5.11, 0.03, 29.4], [0.54, 4.91, 29.73], [1.45, 0.03, 29.09]], "relaxed_positions_A": [[5.01, 3.47, 7.41], [5.84, 0.0, 7.4], [1.53, 6.94, 8.74], [3.13, 3.47, 8.74], [6.17, 3.47, 8.58], [4.67, 6.94, 8.58], [1.12, 2.18, 8.53], [3.53, 1.29, 8.54], [1.13, 4.76, 8.53], [3.53, 5.65, 8.53], [5.71, 6.94, 9.97], [5.14, 3.47, 9.97], [2.0, 6.94, 10.86], [2.66, 3.47, 10.86], [4.67, 3.47, 12.14], [6.18, 0.0, 12.14], [3.09, 6.94, 12.17], [1.56, 3.47, 12.17], [4.17, 5.64, 12.18], [0.47, 4.78, 12.17], [4.18, 1.3, 12.17], [0.48, 2.17, 12.17], [2.64, 3.47, 13.48], [2.0, 0.0, 13.48], [5.1, 3.47, 14.33], [5.74, 6.95, 14.33], [1.55, 0.0, 15.64], [3.1, 3.47, 15.64], [0.0, 3.47, 15.64], [4.65, 0.0, 15.64], [1.1, 2.16, 15.64], [3.55, 1.31, 15.64], [1.1, 4.78, 15.64], [3.55, 5.64, 15.64], [5.74, 0.0, 16.95], [5.1, 3.47, 16.95], [2.0, 0.0, 17.81], [2.64, 3.47, 17.81], [4.65, 3.47, 19.12], [0.0, 0.0, 19.12], [3.1, 0.0, 19.12], [1.55, 3.47, 19.12], [4.19, 5.64, 19.12], [0.45, 4.78, 19.12], [4.19, 1.31, 19.12], [0.45, 2.16, 19.12], [2.64, 3.47, 20.43], [2.0, 0.0, 20.43], [5.1, 3.47, 21.28], [5.74, 6.95, 21.28], [1.57, 0.0, 22.6], [3.11, 3.48, 22.56], [0.01, 3.48, 22.57], [4.65, 0.0, 22.59], [1.11, 2.17, 22.59], [3.55, 1.3, 22.6], [1.11, 4.78, 22.59], [3.55, 5.65, 22.61], [5.77, 6.95, 23.9], [5.11, 3.48, 23.89], [1.99, 6.95, 24.82], [2.68, 3.48, 24.72], [4.67, 3.48, 25.98], [6.16, 0.01, 26.01], [3.12, 0.01, 26.11], [1.52, 3.48, 25.97], [4.22, 5.65, 26.11], [0.41, 4.78, 26.05], [4.22, 1.32, 26.1], [0.41, 2.18, 26.05], [2.71, 3.49, 27.31], [1.89, 0.02, 27.42], [2.97, 3.51, 42.98], [4.53, 1.77, 42.99], [0.65, 1.77, 42.56], [5.12, 3.5, 41.02], [1.26, 3.51, 40.97], [2.83, 1.77, 40.66], [4.76, 1.77, 39.3], [0.13, 3.51, 38.49], [2.0, 1.77, 38.47], [4.58, 1.78, 36.9], [2.24, 3.52, 36.82], [6.06, 3.51, 35.99], [2.95, 1.76, 35.13], [5.28, 1.77, 34.15], [1.52, 3.49, 34.17], [3.98, 3.5, 33.04], [0.71, 1.76, 32.24], [4.59, 1.51, 31.38], [2.25, 3.5, 31.53], [4.57, 3.5, 29.96], [0.55, 2.07, 29.7], [2.36, 3.5, 28.99], [2.97, 0.04, 42.98], [4.53, 5.25, 42.99], [0.65, 5.24, 42.56], [5.12, 0.03, 41.02], [1.26, 0.04, 40.97], [2.83, 5.24, 40.66], [4.76, 5.24, 39.3], [0.13, 0.03, 38.49], [2.0, 5.24, 38.47], [4.58, 5.25, 36.9], [2.24, 0.05, 36.82], [6.06, 0.03, 35.99], [2.95, 5.23, 35.13], [5.28, 5.21, 34.15], [1.52, 0.02, 34.11], [3.81, 0.02, 33.15], [0.71, 5.23, 32.24], [4.59, 5.49, 31.37], [2.11, 0.03, 31.35], [5.12, 0.03, 29.47], [0.56, 4.93, 29.7], [1.44, 0.02, 29.04]], "largest_force_eV_per_A": 0.034}, "notes_on_the_results": {"warnings": ["The Fermi level has reached r²SCAN's own conduction band, whose carriers hold it back, so the barriers are less sure. The edges are read just behind the relaxed atoms."]}, "run_times": ["structure search with the learned potential PET-MAD and D3 (116 atoms): 312 s on 16 vCPUs (AMD EPYC).", "r²SCAN+rVV10 potentials and edges of a bulk crystal in our DFT code (12 atoms): 6 s on 16 vCPUs (AMD EPYC).", "HSE06 band edges of a bulk crystal in our DFT code (12 atoms): 53 s on 16 vCPUs (AMD EPYC).", "r²SCAN+rVV10 relaxation of a slab in our DFT code, 4 runs (72 to 116 atoms): 156 to 2,090 s each on 16 vCPUs (AMD EPYC, Intel Xeon).", "r²SCAN+rVV10 single point of a slab in our DFT code, 4 runs (72 to 116 atoms): 426 to 2,223 s each on 16 vCPUs (AMD EPYC).", "r²SCAN+rVV10 relaxation of a slab in our DFT code, 3 runs (44 atoms): 48 to 104 s each on 16 vCPUs (AMD EPYC).", "r²SCAN+rVV10 single point of a slab in our DFT code, 3 runs (44 atoms): 63 to 69 s each on 16 vCPUs (AMD EPYC)."]}